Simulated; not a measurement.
{"formula": "Ac2O2Se", "space_group": "P-3m1", "property": "band gap", "method": {"name": "HSE06, without phonons or spin–orbit coupling, but for the values that name the coupling", "program": "dft", "known_error": "In our tests on 150 semiconductors to which it gave 1 to 4 eV, HSE06 missed the measured gap by 0.3 eV on average, and was up to about 1 eV too narrow in ionic ones."}, "notes": ["The change that spin–orbit coupling makes to the gap is from HSE06 made self-consistent with it.", "In our tests on 16 gaps under 4 eV, HSE06 with the coupling was 0.2 eV narrower than measured on average, and it can be 1 eV narrower in an ionic crystal."], "caution": "The crystal's structure or ground state is in some doubt; see the notes after the results.", "structure": {"cell": {"a": 4.244, "c": 7.423}, "sites": [["Ac", "2d", "1/3", "2/3", 0.2869], ["O", "2d", "1/3", "2/3", 0.6232], ["Se", "1a", 0, 0, 0]], "relaxed_in": "r²SCAN", "starting_structure": "a guess, made by putting other elements into another crystal's structure, and relaxing or resizing it with learned potentials"}, "values": {"band_gap_eV": 3.33, "gap_type": "indirect", "valence_top_at": "A", "conduction_bottom_at": "Γ", "least_direct_gap_eV": 3.43, "least_direct_gap_at": "Γ", "band_gap_with_spin_orbit_eV": 3.14, "least_direct_gap_with_spin_orbit_eV": 3.27}, "ground_state": {"method": "r²SCAN", "program": "dft", "energy_above_hull_meV_per_atom": 8, "band_gap_eV": 2.76, "band_gap_with_spin_orbit_eV": 2.6, "magnetic_order": "none"}, "notes_on_the_results": {"notes": ["The remaining notes are on the crystal's structure and ground state.", "The crystal lies 8 meV per atom above another structure of this formula, one from our own calculations in space group I4/mmm."]}, "run_times": {"this_property": ["HSE06 single point with band energies, 2 runs (5 atoms): 8 s (36 k-points, bands at 1 k-point) and 17 s (81 k-points, bands at 2 k-points) on 16 vCPUs (AMD EPYC).", "HSE06+SOC single point with band energies (5 atoms, 36 k-points, bands at 1 k-point): 93 s on 32 vCPUs (AMD EPYC).", "Together these used 56 vCPU-minutes."]}}